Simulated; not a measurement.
{"formula": "Mg4P6N12Te", "space_group": "I-43m", "property": "elastic stiffness", "method": {"name": "r²SCAN, from the stresses under strains of about 1% with the atoms relaxed, at 0 K", "program": "dft", "known_error": "In our tests of r²SCAN on semiconductors and insulators without moments, the bulk modulus was typically 6% from the measured one (167 crystals), and the shear modulus 4%, mostly too high (57)."}, "notes": ["The constants are the independent ones, in Voigt's notation.", "The first three moduli are a polycrystal's, as Hill's means of Reuss's and Voigt's bounds, and they give the sound speeds and the Debye temperature. The hydrostatic bulk modulus is a single crystal's, in the limit of zero pressure. The minimum conductivity is Cahill's estimate of what vibrations alone would carry in the same solid fully disordered, at high temperature, and isn't the crystal's.", "An elastically stable crystal can still have unstable vibrations.", "The values leave out spin–orbit coupling.", "The remaining notes are on the crystal's structure and ground state.", "The gap in r²SCAN is typically 20 to 30% too narrow, by our tests.", "With spin–orbit coupling a gap in r²SCAN is usually too narrow, so it needn't be nearer the real one than the gap without."], "structure": {"cell": {"a": 8.411}, "sites": [["Mg", "8c", 0.1874, 0.1874, 0.1874], ["P", "12d", 0.25, 0.5, 0], ["N", "24g", 0.1451, 0.1451, 0.4256], ["Te", "2a", 0, 0, 0]], "relaxed_in": "r²SCAN", "starting_structure": "a guess, made by putting other elements into another crystal's structure, and relaxing or resizing it with learned potentials"}, "values": {"bulk_modulus_GPa": 153, "shear_modulus_GPa": 74.7, "young_modulus_GPa": 193, "poisson_ratio": 0.29, "elastically_stable": true, "elastic_constants_GPa": {"C11": 226, "C12": 117, "C44": 92.3}, "density_g_per_cm3": 3.23, "hydrostatic_bulk_modulus_GPa": 153, "bulk_modulus_bounds_GPa": [153, 153], "shear_modulus_bounds_GPa": [72.2, 77.1], "universal_anisotropy_index": 0.34, "bulk_over_shear_modulus": 2.05, "young_moduli_along_x_y_z_GPa": [146, 146, 146], "linear_compressibilities_along_x_y_z_per_TPa": [2.17, 2.17, 2.17], "longitudinal_sound_speed_km_per_s": 8.85, "transverse_sound_speed_km_per_s": 4.81, "mean_sound_speed_km_per_s": 5.36, "debye_temperature_K": 680, "minimum_lattice_thermal_conductivity_W_per_m_K": 1.9}, "ground_state": {"method": "r²SCAN", "program": "dft", "energy_above_hull_meV_per_atom": 0, "magnetic_order": "none"}, "run_times": {"this_property": ["r²SCAN relaxation in a fixed cell for the elastic constants, 2 runs (23 atoms, 4×4×4 k-mesh, 5 steps): 16 to 21 s each on 16 vCPUs (AMD EPYC).", "r²SCAN relaxation in a fixed cell for the elastic constants (23 atoms, 4×4×4 k-mesh, 1 step): 14 s on 4 vCPUs (AMD EPYC).", "Together these used 11 vCPU-minutes."]}}